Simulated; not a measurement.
{"formula": "CaVO2(PO4)", "space_group": "P2_1/c", "property": "orbital make-up of the electronic states", "method": {"name": "r²SCAN, with Löwdin's projections of the states", "program": "our DFT code", "known_error": "In our tests on 61 crystals, our DFT code and VASP agreed within 0.05 eV on a centre and 1 point on a share nine times in ten, but another choice of orbitals often changes a share by 10 to 60% of itself, and typically moves a centre by 0.1 eV, or by 0.3 for an early metal's d and 0.7 for a metal's p."}, "notes": ["Our DFT code projects the states on free atoms' orbitals, made orthogonal by Löwdin's method, and our own script averages over energy, so counts and shares are approximate.", "A shell's centre is the mean energy of the middle 80% of its filled states, over all its element's atoms, and its marks are the means around their 10% and 90% points. Its count includes its share of the bonds, so a formally empty shell has one too.", "What a shell has below the lowest energy that is counted, as in the 2s bands of N, O and F, is left out, so its count can be short.", "Energies are from the valence-band top, and states are counted down to −12 eV. A shell may have gaps between its marks, so its centre is a mean and needn't be a level. Weight in a distant band can pull a mark far out, and the centre too.", "The shares of the highest filled and the lowest empty state are means over any states that are degenerate with them. Those within 0.3 eV can differ, since a flatter band nearby can outweigh that state.", "The rest of the states lies in shells that aren't named, such as most elements' outer s, or in no orbital, as between the atoms. Most metals' empty p shells aren't projected on, so their neighbours' counts and shares take in part of that weight.", "The empty d shell of Ca is projected on for the shares, and not for the counts.", "The d shell of Ca is wide enough to take in part of the neighbours' states, so its weight in the filled states can be too high.", "The remaining notes are on the crystal's structure and ground state.", "In our tests on thirteen oxides of pentavalent V, the gap in r²SCAN was from 13% narrower than the measured one to 30% wider, and more often wider."], "values": {"filled_shells": {"V 3d": {"electrons_per_atom": 2.9, "centre_eV": -3.38, "lower_mark_eV": -5.5, "upper_mark_eV": -1.5}, "P 3p": {"electrons_per_atom": 1.0, "centre_eV": -5.03, "lower_mark_eV": -6.1, "upper_mark_eV": -2.5}, "O 2p": {"electrons_per_atom": 4.9, "centre_eV": -2.6, "lower_mark_eV": -5.7, "upper_mark_eV": -0.6}}, "shares_within_0.3_eV_of_the_valence_band_top_percent": {"O 2p": 97, "Ca 3d": 1, "V 3d": 1, "the rest": 1}, "shares_within_0.3_eV_of_the_conduction_band_bottom_percent": {"V 3d": 74, "O 2p": 22, "Ca 3d": 1, "the rest": 3}, "shares_of_the_highest_filled_state_percent": {"O 2p": 98, "the rest": 1}, "shares_of_the_lowest_empty_state_percent": {"V 3d": 75, "O 2p": 21, "Ca 3d": 1, "the rest": 3}}, "structure": {"cell": {"a": 5.366, "b": 9.492, "c": 8.367, "beta": 94.83}, "sites": [["Ca", "4e", 0.1161, 0.1888, 0.4443], ["V", "4e", 0.3349, 0.5951, 0.4102], ["P", "4e", 0.3377, 0.5954, 0.7911], ["O", "4e", 0.0673, 0.6494, 0.3258], ["O", "4e", 0.1207, 0.561, 0.8883], ["O", "4e", 0.2475, 0.6559, 0.6221], ["O", "4e", 0.3067, 0.077, 0.9541], ["O", "4e", 0.489, 0.2064, 0.6227], ["O", "4e", 0.4803, 0.0457, 0.2718]], "relaxed_in": "r²SCAN", "starting_structure": "a guess, made by putting other elements into another crystal's structure, and relaxing or resizing it with learned potentials"}, "ground_state": {"method": "r²SCAN", "program": "our DFT code", "energy_above_hull_meV_per_atom": 0, "magnetic_order": "none"}, "run_times": {"this_property": ["Our DFT code, r²SCAN single point with density of states, 2 runs (36 atoms, 45 k-points, 462-point k-mesh for the density of states): 78 to 85 s each on 16 vCPUs (AMD EPYC).", "Of these, the runs added for the analysis of the shells (methods run: r²SCAN) used 21 vCPU-minutes.", "Of these, the runs added for the analysis of the band edges (methods run: r²SCAN) used 23 vCPU-minutes.", "A calculation may also rest on runs that weren't added for it."]}}